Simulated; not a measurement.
{"series": "Wet etching by H₂O₂ with H₃O⁺, as an oxidant, with 3 further water molecules: Si(SiH₃)–SiH₃, with H or OH on the centre", "what_changes": "the number of OH groups on the centre", "about": "These values are gathered from the members' own records, and the series may have further members that aren't given here. A pair of members is compared in the methods that have both. The methods disagree on it if two put it in opposite orders, each by more than any stated margin, and it's otherwise too close to tell if one is within that margin. Signs are counted likewise. A percentage is null where the mean size is within the margin. Agreement between methods doesn't show that they're right.", "quantities": [{"quantity": "the free-energy barrier at 25 °C, in kJ/mol, as the largest rise from the separate reactants, their complex or an intermediate", "methods_and_checks": ["Each cluster is a free molecule, whose name gives the bond that breaks after a dash, or as atoms 1 and 2 of its SMILES, and one step's rate isn't a film's etch rate. The functionals' values are def2-TZVPD single points by PySCF 2.15.1, in SMD water unless another continuum is named, on B3LYP-D4's structures, which a learned potential proposed, and with B3LYP-D4's vibrations. Any CCSD(T) is Psi4 1.11's DLPNO, with MP2's correction to the basis limit and ωB97M-V's solvation. The separate reactants are the cluster alone, and the etchant with its waters, each at 1 mol/L but for water, which is pure. Every method's barrier is along the path whose top is the lowest found by ωB97M-V, though it may start from a minimum beside that path, and every method's highest free energy is on that same path, which needn't be the lowest by the other methods. These calculations missed their check against measurements. ωB97M-V's barriers are 13 kJ/mol (17%) off on average for molecules in water, and order 49 of 53 clearly different pairs rightly, but its differences are about as far off as the measured ones are large. Against films' etch rates it's 27 kJ/mol (30%) off for Si, Ge and their compounds, and 44 (54%) too low for metals' oxides. It orders only 24 of 35 clear pairs of films rightly, and wrongly makes nitride faster than silica in dilute HF, and Ge slower than Si in H₂O₂.", "In our oxidations by peroxides, ωB97M-V is on average 14 kJ/mol (about 12% of the barrier) above CCSD(T) at 100 highest saddles whose O–O is over 1.7 Å, by up to 49, but on average level with it at 292 shorter ones. So a barrier with a long O–O is probably too high, and its choice between two mechanisms with unlike O–O lengths is unreliable.", "The products' complex is the lowest oxidised form that was found, which may lie further steps beyond the last saddle.", "The etchant's parts start together, and the cost of bringing them together from a dilute bath is left out."], "members": [{"member": "SiH₂(SiH₃)–SiH₃", "note": "Oxidation in one step. Its zero leaves out the coming together of H₂O₂ and H₃O⁺ from a dilute bath, whose free energy is +17 kJ/mol by ωB97M-V at 1 mol/L, from three waters round each. Its record lists a doubt.", "ωB97M-V": 135.9, "PBE0-D3(BJ)": 126.1, "LC-ωPBE-D3(BJ)": 153.7, "CCSD(T)": 140.8, "ωB97M-V in C-PCM": 144.4}, {"member": "Si(SiH₃)(OH)₂–SiH₃", "note": "Oxidation in several steps. Its zero leaves out the coming together of H₂O₂ and H₃O⁺ from a dilute bath, whose free energy is +17 kJ/mol by ωB97M-V at 1 mol/L, from three waters round each.", "ωB97M-V": 97.4, "PBE0-D3(BJ)": 84.7, "r²SCAN-D4": 55.2, "LC-ωPBE-D3(BJ)": 115.3, "ωB97M-V in C-PCM": 97.8}]}, {"quantity": "the path's highest free energy above the separate reactants at 25 °C, in kJ/mol", "methods_and_checks": ["Each cluster is a free molecule, whose name gives the bond that breaks after a dash, or as atoms 1 and 2 of its SMILES, and one step's rate isn't a film's etch rate. The functionals' values are def2-TZVPD single points by PySCF 2.15.1, in SMD water unless another continuum is named, on B3LYP-D4's structures, which a learned potential proposed, and with B3LYP-D4's vibrations. Any CCSD(T) is Psi4 1.11's DLPNO, with MP2's correction to the basis limit and ωB97M-V's solvation. The separate reactants are the cluster alone, and the etchant with its waters, each at 1 mol/L but for water, which is pure. Every method's barrier is along the path whose top is the lowest found by ωB97M-V, though it may start from a minimum beside that path, and every method's highest free energy is on that same path, which needn't be the lowest by the other methods. These calculations missed their check against measurements. ωB97M-V's barriers are 13 kJ/mol (17%) off on average for molecules in water, and order 49 of 53 clearly different pairs rightly, but its differences are about as far off as the measured ones are large. Against films' etch rates it's 27 kJ/mol (30%) off for Si, Ge and their compounds, and 44 (54%) too low for metals' oxides. It orders only 24 of 35 clear pairs of films rightly, and wrongly makes nitride faster than silica in dilute HF, and Ge slower than Si in H₂O₂.", "In our oxidations by peroxides, ωB97M-V is on average 14 kJ/mol (about 12% of the barrier) above CCSD(T) at 100 highest saddles whose O–O is over 1.7 Å, by up to 49, but on average level with it at 292 shorter ones. So a barrier with a long O–O is probably too high, and its choice between two mechanisms with unlike O–O lengths is unreliable.", "The products' complex is the lowest oxidised form that was found, which may lie further steps beyond the last saddle.", "The etchant's parts start together, and the cost of bringing them together from a dilute bath is left out."], "members": [{"member": "SiH₂(SiH₃)–SiH₃", "ωB97M-V": 135.9, "PBE0-D3(BJ)": 126.1, "LC-ωPBE-D3(BJ)": 153.7, "CCSD(T)": 140.8, "ωB97M-V in C-PCM": 144.4}, {"member": "Si(SiH₃)(OH)₂–SiH₃", "ωB97M-V": 97.4, "PBE0-D3(BJ)": 84.7, "r²SCAN-D4": 55.2, "LC-ωPBE-D3(BJ)": 115.3, "ωB97M-V in C-PCM": 97.8}]}]}